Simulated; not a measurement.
{"material": "Fd-3m ZrW₂(111) on P-6m2 InSe(0001)", "family": "metals on semiconductors and insulators", "design": {"substrate": "InSe P-6m2", "film": "ZrW2", "fit": 1}, "method": "One abrupt interface between two stoichiometric slabs in vacuum, at 0 K, with the film strained to the substrate. Indices are on the axes of each space group's standard setting. Each crystal was relaxed beforehand in r²SCAN+rVV10 in VASP. The learned potential PET-MAD ranked its faces and endings, and with D3 chose the arrangement, and but for magnetic metals and some other magnets set the film's thinning and inner displacements and each slab's far face, which DFT holds as they are. r²SCAN+rVV10 in our DFT code (PAW, 480 eV, dipole correction) relaxed up to 6 Å on each side of the interface, and the same atoms of each slab alone, for up to three pairs of endings. The values are those of the pair with the highest work of separation less the cost of its two cuts, which is the potential's less what the bare slabs gain in DFT. Band edges are those of the unstrained bulk crystals in HSE06, plus any spin–orbit shift from r²SCAN in VASP, lined up by the atoms' potentials in each slab's middle, and followed to the interface along any field there.", "check_against_measurements": {"summary": "The barriers were compared with published measurements on 249 pairs, whatever face was measured and with a pair's two barriers related by its measured gap, and were 0.45 eV off for electrons and 0.53 for holes (root mean square), with the largest misses on wide gaps. Their differences between two substrates under one metal beat predicting none, though for electrons only narrowly without the gaps of over 5 eV, but those between two metals on one substrate didn't: they were 0.44 eV off against 0.38, though 70% of those measured at 0.2 eV or more had the right sign. The works were compared with those of 62 pairs, mostly from liquid drops on ceramics or glass and then raised by 28% (the median by which the solid metals' calculated surface energies exceed their liquids' measured surface tensions), and were 0.76 J/m² too high on average, most of all on nitrides, SiC and diamond, and their differences were worse than predicting none (1.04 against 0.54 J/m²). The dipole is unchecked. Where two metals' barriers were calculated to differ by 0.65 eV or more, the measured difference was typically a third of that, so a ranking of metals is the calculation's, and may not hold in real contacts. The 25 electron barriers that were calculated at 0.6 eV or less, with 1.5 eV or more for holes, were 0.5 eV too low on average. About a fifth of the library was added after this comparison: most of its magnets, ordered alloys and semimetals, every crystal of over 24 atoms, and those with Pr, Nd or a noble gas. Eleven electron barriers with those metals, seven of them Cr's, were then 0.77 eV off, or 0.43 without Cr on BN, which was 2.2 eV too low. Three more were stopped unfinished.", "properties": {"electron barrier": {"bar": "missed, with an error in a change of substrate of 0.63 eV, against a bar of 0.40 and 1.31 for predicting no change", "least_change_taken_as_resolved": "0.65 eV"}, "hole barrier": {"bar": "missed, with an error in a change of substrate of 0.80 eV, against a bar of 0.40 and 1.71 for predicting no change", "least_change_taken_as_resolved": "0.8 eV"}}, "failed": {"a barrier's change between two metals on one substrate": "an error of 0.44 eV, against a bar of 0.40 and 0.38 for predicting no change", "work of separation": "an error in a change of 1.04 J/m², against a bar of 0.45 and 0.54 for predicting no change"}}, "known_limit": "Against measurements of liquid metals on crystals with a gap, this method's works of separation did worse than predicting no change. They are those of ideal, clean faces, and can be many times the measured ones, above all on diamond, SiC and nitrides.", "warnings": ["Nothing tests how far the two crystals would react in time, or whether this interface could be grown. Other faces, endings or oxygen contents can give very different values."], "caution": "Some of these results are doubtful; see the notes after them.", "substrate": {"formula": "InSe", "space_group": "P-6m2", "lattice_lengths_A": [4.026, 4.026, 16.891], "face": "(0001)", "cells_in_the_ending": 1, "outer_planes_before_relaxing": "Se, In at 1.3 Å", "on_the_relaxed_bare_face": "each element's outermost atom lies at a depth of 0.0 Å for Se and 1.3 Å for In", "hse06_gap_eV": 1.1, "r2scan_rvv10_gap_without_spin_orbit_coupling_eV": 0.79, "spin_orbit_coupling_included": true, "bare_ionisation_energy_eV": 5.66, "bare_electron_affinity_eV": 4.56}, "film": {"formula": "ZrW2", "space_group": "Fd-3m", "lattice_lengths_A": [7.607, 7.607, 7.607], "face": "(111)", "cells_in_the_ending": 1, "outer_planes_before_relaxing": "Zr, W at 0.5 Å, Zr at 1.1 Å, W₃ at 2.7 Å", "on_the_relaxed_bare_face": "each element's outermost atom lies at a depth of 0.0 Å for Zr and 0.5 Å for W", "note": "The lattice lengths are the unstrained crystal's, and the bare levels the strained film's.", "bare_work_function_eV": 3.59}, "fit": "4 cells of ZrW₂(111) on 7 of InSe(0001), with [01-1] along [5-4-10], in 98.3 Å² and 184 atoms; the film is strained by −1.0% and −1.0% in the plane and +0.7% along its normal", "values": {"electron_barrier_eV": 0.65, "hole_barrier_eV": 0.46, "work_of_separation_J_per_m2": 2.08, "shortest_distance_across_A": 2.54, "interface_dipole_eV": -1.61}, "standard_errors": {"work_of_separation_J_per_m2": 0.05, "electron_barrier_eV": 0.03, "hole_barrier_eV": 0.03, "interface_dipole_eV": 0.41}, "definitions": {"electron_barrier_eV": "The substrate's conduction edge less the Fermi level.", "hole_barrier_eV": "The Fermi level less the substrate's valence edge.", "work_of_separation_J_per_m2": "The energy to part the interface into two relaxed slabs, with the film still strained.", "shortest_distance_across_A": "The shortest distance between an atom of the substrate and one of the film.", "interface_dipole_eV": "How far joining raises the film's levels against the substrate's, from where a common vacuum level puts them.", "standard_errors": "Rough allowances for tied endings, a field in a slab, charge in r²SCAN's bands or a semimetal's gap on the k-mesh. They aren't statistical, and leave out the method's own error."}, "search": ["the learned potential PET-MAD, with D3's dispersion, relaxed 48 placings of 3 pairs of endings, and has a work of separation of 2.12 J/m² for this one", "InSe ends, before relaxing and in one cell of its face, in Se, In at 1.3 Å", "ZrW₂ ends, before relaxing and in one cell of its face, in Zr, W at 0.5 Å, Zr at 1.1 Å, W₃ at 2.7 Å"], "other_endings": ["in the same DFT with ZrW₂ ending in W₃, Zr at 1.6 Å, W at 2.2 Å, Zr at 2.7 Å, which ranks 0.14 J/m² behind: electron barrier 0.49 eV, hole barrier 0.61 eV, dipole +0.09 eV and work of separation 1.92 J/m², with a bare work function of 5.14 eV for ZrW₂ and W–Se nearest across (its joined cell's furthest atom, of Se, moved 3.28 Å; less sure, for a rearranged joined cell and the start of a reaction or of mixing)", "in the same DFT with ZrW₂ ending in Zr, W₃ at 1.6 Å, which ranks 0.37 J/m² behind: electron barrier 0.71 eV, hole barrier 0.39 eV, dipole −2.44 eV and work of separation 1.98 J/m², with a bare work function of 2.83 eV for ZrW₂ and W–Se nearest across (its joined cell's furthest atom, of Se, moved 1.72 Å; less sure, for a rearranged joined cell and the start of a reaction or of mixing)", "another pair of endings ties with the first, in this ranking or in the potential's alone, so its values could have come first"], "bonding": "shortest distance across 2.54 Å (W–Se, the film's atom first); contacts within 1.17 times their covalent radii and 0.7 Å of both atoms' shortest: W–Se 7.1 per nm² at 2.54–2.77 Å, Zr–Se 15.3 per nm² at 2.62–3.17 Å, W–In 2.0 per nm² at 3.02–3.27 Å, Zr–In 3.1 per nm² at 3.13–3.36 Å", "structure": {"cell_A": [[-2.013, 10.46, 0.0], [-8.052, -6.973, 0.0], [0.0, 0.0, 57.6]], "symbols": "Se In In Se Se In In Se Se In In Se Se In In Se Se In In Se Se In In Se Se In In Se Se In In Se Se In In Se Se In In Se Se In In Se Se In In Se Se In In Se Se In In Se Se In In Se Se In In Se Se In In Se Se In In Se Se In In Se Se In In Se Se In In Se Se In In Se Se In In Se Se In In Se Se In In Se Se In In Se Se In In Se Se In In Se W W W Zr W Zr W W W Zr W Zr W W W Zr W Zr W W W Zr W Zr W W W Zr W Zr W W W Zr W Zr W W W Zr W Zr W W W Zr W Zr W W W Zr W Zr W W W Zr W Zr W W W Zr W Zr W W W Zr W Zr", "substrate_atoms": 112, "positions_from_the_learned_potential_A": [[-6.03, -3.48, 6.95], [-6.03, -1.16, 8.22], [-6.04, -1.16, 11.01], [-6.04, -3.49, 12.28], [-4.03, -2.32, 15.4], [-6.04, -3.49, 16.67], [-6.04, -3.49, 19.46], [-4.03, -2.32, 20.72], [-6.04, -3.49, 23.85], [-6.04, -1.16, 25.11], [-6.04, -1.16, 27.9], [-6.04, -3.49, 29.17], [-4.03, -2.32, 32.29], [-6.0, -3.53, 33.72], [-5.69, -4.29, 36.85], [-4.83, 6.25, 37.38], [-8.05, 0.01, 6.95], [-8.05, 2.33, 8.22], [-8.05, 2.32, 11.01], [-8.05, -0.0, 12.28], [-6.04, 1.16, 15.4], [-8.05, -0.0, 16.67], [-8.05, -0.0, 19.46], [-6.04, 1.16, 20.72], [-8.05, -0.0, 23.85], [-8.05, 2.32, 25.11], [-8.05, 2.32, 27.9], [-8.05, -0.0, 29.17], [-6.04, 1.16, 32.29], [-8.03, 0.01, 33.67], [-7.07, 0.48, 36.69], [-4.54, -0.53, 37.99], [-4.02, 0.01, 6.95], [-4.02, 2.33, 8.22], [-4.03, 2.32, 11.01], [-4.03, -0.0, 12.28], [-2.01, 1.16, 15.4], [-4.03, -0.0, 16.67], [-4.03, -0.0, 19.46], [-2.01, 1.16, 20.72], [-4.03, -0.0, 23.85], [-4.03, 2.32, 25.11], [-4.03, 2.32, 27.9], [-4.03, -0.0, 29.17], [-2.01, 1.16, 32.29], [-4.05, 0.05, 33.7], [-2.58, -1.53, 35.89], [-1.65, 0.71, 37.48], [-6.03, 3.49, 6.95], [-6.03, 5.82, 8.22], [-6.04, 5.81, 11.01], [-6.04, 3.49, 12.28], [-4.03, 4.65, 15.4], [-6.04, 3.49, 16.67], [-6.04, 3.49, 19.46], [-4.03, 4.65, 20.72], [-6.04, 3.49, 23.85], [-6.04, 5.81, 25.11], [-6.04, 5.81, 27.9], [-6.04, 3.49, 29.17], [-4.03, 4.65, 32.29], [-6.06, 3.49, 33.63], [-4.78, 2.22, 35.87], [-2.81, 3.81, 38.0], [-8.05, -6.97, 6.95], [-8.05, -4.64, 8.22], [-8.05, -4.65, 11.01], [0.0, 0.0, 12.28], [-8.05, 4.65, 15.4], [0.0, 0.0, 16.67], [0.0, 0.0, 19.46], [-8.05, 4.65, 20.72], [0.0, 0.0, 23.85], [-8.05, -4.65, 25.11], [-8.05, -4.65, 27.9], [0.0, 0.0, 29.17], [-8.05, 4.65, 32.29], [-2.02, 10.45, 33.43], [-9.29, 3.8, 36.05], [-6.95, 3.36, 37.99], [-2.01, 3.49, 6.95], [-2.01, 5.82, 8.22], [-2.01, 5.81, 11.01], [-2.01, 3.49, 12.28], [-8.05, -2.32, 15.4], [-2.01, 3.49, 16.67], [-2.01, 3.49, 19.46], [-8.05, -2.32, 20.72], [-2.01, 3.49, 23.85], [-2.01, 5.81, 25.11], [-2.01, 5.81, 27.9], [-2.01, 3.49, 29.17], [-8.05, -2.32, 32.29], [-2.04, 3.51, 33.44], [-0.96, 2.99, 35.96], [-7.52, -2.18, 37.4], [-4.02, 6.98, 6.95], [-2.01, -1.16, 8.22], [-2.01, -1.16, 11.01], [-4.03, 6.97, 12.28], [-2.01, 8.14, 15.4], [-4.03, 6.97, 16.67], [-4.03, 6.97, 19.46], [-2.01, 8.14, 20.72], [-4.03, 6.97, 23.85], [-2.01, -1.16, 25.11], [-2.01, -1.16, 27.9], [-4.03, 6.97, 29.17], [-2.01, 8.14, 32.29], [-4.04, 7.0, 33.53], [-2.27, 6.12, 35.73], [-1.71, 8.21, 37.88], [-8.36, -3.8, 50.65], [-2.33, 1.43, 50.65], [-2.84, 4.07, 50.65], [-4.85, 2.3, 49.1], [-1.84, 2.88, 48.51], [-6.87, -3.51, 47.96], [-3.35, 2.6, 46.31], [-1.33, 4.34, 46.31], [-5.86, 3.47, 46.32], [-6.87, -3.51, 44.65], [-4.85, 2.31, 44.08], [-1.82, 2.87, 43.54], [-6.35, 2.01, 41.86], [-4.33, 3.74, 41.85], [-3.84, 1.13, 41.86], [-1.76, 2.82, 40.27], [-3.95, 5.3, 39.67], [-4.78, 2.19, 39.15], [-5.34, 4.92, 50.65], [-7.37, 3.17, 50.65], [-5.86, -4.65, 50.65], [-7.87, -6.42, 49.1], [-6.87, 4.62, 48.51], [-3.85, 5.21, 47.96], [-8.38, 4.34, 46.31], [-6.36, 6.09, 46.31], [-0.83, 1.73, 46.32], [-3.85, 5.21, 44.65], [-7.87, -6.41, 44.09], [-6.86, 4.63, 43.55], [-1.28, 0.27, 41.87], [-7.32, -4.97, 41.85], [-8.84, 2.87, 41.87], [-6.79, 4.66, 40.32], [-6.83, -3.51, 39.58], [-7.62, -6.44, 39.14], [-9.37, 1.43, 50.65], [-3.34, 6.66, 50.65], [-1.84, -1.16, 50.65], [-3.85, -2.93, 49.1], [-2.84, 8.11, 48.51], [-7.87, 1.72, 47.96], [-4.35, 7.83, 46.31], [-2.33, 9.57, 46.31], [-4.85, -1.76, 46.32], [-7.87, 1.72, 44.65], [-3.85, -2.92, 44.1], [-2.85, 8.12, 43.56], [-5.39, -3.19, 41.88], [-3.37, -1.44, 41.92], [-4.86, 6.4, 41.9], [-2.9, 8.16, 40.33], [-2.72, -0.01, 39.68], [-3.93, -2.82, 39.28], [-4.34, -0.31, 50.65], [-6.36, -2.06, 50.65], [-6.87, 0.58, 50.65], [-8.88, -1.19, 49.1], [-5.86, -0.61, 48.51], [-2.84, -0.02, 47.96], [-7.37, -0.89, 46.31], [-5.35, 0.86, 46.31], [-1.83, 6.96, 46.32], [-2.84, -0.02, 44.65], [-8.88, -1.19, 44.09], [-5.88, -0.6, 43.55], [-2.36, 5.49, 41.89], [-8.41, 0.27, 41.89], [-7.9, -2.36, 41.85], [-5.98, -0.58, 40.27], [-7.82, 1.61, 39.63], [-9.05, -1.16, 39.26]], "relaxed_positions_A": [[-6.03, -3.48, 6.95], [-6.03, -1.16, 8.22], [-6.04, -1.16, 11.01], [-6.04, -3.49, 12.28], [-4.03, -2.32, 15.4], [-6.04, -3.49, 16.67], [-6.04, -3.49, 19.46], [-4.03, -2.32, 20.72], [-6.04, -3.49, 23.85], [-6.04, -1.16, 25.11], [-6.04, -1.16, 27.9], [-6.04, -3.49, 29.17], [-4.03, -2.32, 32.29], [-6.0, -3.53, 33.75], [-5.71, -4.21, 36.87], [-4.79, 6.28, 37.35], [-8.05, 0.01, 6.95], [-8.05, 2.33, 8.22], [-8.05, 2.32, 11.01], [-8.05, 0.0, 12.28], [-6.04, 1.16, 15.4], [-8.05, 0.0, 16.67], [-8.05, 0.0, 19.46], [-6.04, 1.16, 20.72], [-8.05, 0.0, 23.85], [-8.05, 2.32, 25.11], [-8.05, 2.32, 27.9], [-8.05, 0.0, 29.17], [-6.04, 1.16, 32.29], [-8.04, 0.01, 33.66], [-7.05, 0.56, 36.67], [-4.62, -0.56, 37.99], [-4.02, 0.01, 6.95], [-4.02, 2.33, 8.22], [-4.03, 2.32, 11.01], [-4.03, 0.0, 12.28], [-2.01, 1.16, 15.4], [-4.03, 0.0, 16.67], [-4.03, 0.0, 19.46], [-2.01, 1.16, 20.72], [-4.03, 0.0, 23.85], [-4.03, 2.32, 25.11], [-4.03, 2.32, 27.9], [-4.03, 0.0, 29.17], [-2.01, 1.16, 32.29], [-4.04, 0.03, 33.66], [-2.64, -1.57, 35.85], [-1.68, 0.58, 37.42], [-6.03, 3.49, 6.95], [-6.03, 5.82, 8.22], [-6.04, 5.81, 11.01], [-6.04, 3.49, 12.28], [-4.03, 4.65, 15.4], [-6.04, 3.49, 16.67], [-6.04, 3.49, 19.46], [-4.03, 4.65, 20.72], [-6.04, 3.49, 23.85], [-6.04, 5.81, 25.11], [-6.04, 5.81, 27.9], [-6.04, 3.49, 29.17], [-4.03, 4.65, 32.29], [-6.09, 3.5, 33.64], [-4.7, 2.26, 35.85], [-2.82, 3.71, 37.97], [-8.05, -6.97, 6.95], [-8.05, -4.64, 8.22], [-8.05, -4.65, 11.01], [0.0, 0.0, 12.28], [-8.05, 4.65, 15.4], [0.0, 0.0, 16.67], [0.0, 0.0, 19.46], [-8.05, 4.65, 20.72], [0.0, 0.0, 23.85], [-8.05, -4.65, 25.11], [-8.05, -4.65, 27.9], [0.0, 0.0, 29.17], [-8.05, 4.65, 32.29], [-2.02, 10.44, 33.43], [-9.24, 3.74, 36.05], [-6.96, 3.44, 38.0], [-2.01, 3.49, 6.95], [-2.01, 5.82, 8.22], [-2.01, 5.81, 11.01], [-2.01, 3.49, 12.28], [-8.05, -2.32, 15.4], [-2.01, 3.49, 16.67], [-2.01, 3.49, 19.46], [-8.05, -2.32, 20.72], [-2.01, 3.49, 23.85], [-2.01, 5.81, 25.11], [-2.01, 5.81, 27.9], [-2.01, 3.49, 29.17], [-8.05, -2.32, 32.29], [-2.05, 3.51, 33.48], [-0.91, 2.87, 35.97], [-7.57, -2.13, 37.27], [-4.02, 6.98, 6.95], [-2.01, -1.16, 8.22], [-2.01, -1.16, 11.01], [-4.03, 6.97, 12.28], [-2.01, 8.14, 15.4], [-4.03, 6.97, 16.67], [-4.03, 6.97, 19.46], [-2.01, 8.14, 20.72], [-4.03, 6.97, 23.85], [-2.01, -1.16, 25.11], [-2.01, -1.16, 27.9], [-4.03, 6.97, 29.17], [-2.01, 8.14, 32.29], [-4.03, 7.0, 33.51], [-2.26, 6.06, 35.73], [-1.71, 8.16, 37.87], [-8.37, -3.79, 50.65], [-2.34, 1.43, 50.65], [-2.85, 4.07, 50.65], [-4.86, 2.31, 49.1], [-1.84, 2.89, 48.52], [-6.87, -3.5, 47.97], [-3.36, 2.6, 46.32], [-1.33, 4.35, 46.32], [-5.87, 3.48, 46.32], [-6.88, -3.5, 44.65], [-4.86, 2.31, 44.09], [-1.84, 2.89, 43.54], [-6.36, 2.02, 41.88], [-4.34, 3.75, 41.87], [-3.84, 1.13, 41.87], [-1.82, 2.85, 40.33], [-3.92, 5.28, 39.65], [-4.85, 2.19, 39.21], [-5.35, 4.93, 50.65], [-7.37, 3.18, 50.65], [-5.87, -4.64, 50.65], [-7.88, -6.41, 49.1], [-6.88, 4.63, 48.52], [-3.85, 5.21, 47.97], [-8.39, 4.35, 46.32], [-6.37, 6.09, 46.32], [-0.83, 1.73, 46.32], [-3.86, 5.22, 44.65], [-7.88, -6.4, 44.09], [-6.87, 4.64, 43.56], [-1.3, 0.28, 41.86], [-7.35, -4.95, 41.86], [-8.86, 2.89, 41.87], [-6.82, 4.65, 40.37], [-6.86, -3.49, 39.58], [-7.66, -6.36, 39.12], [-9.38, 1.44, 50.65], [-3.35, 6.66, 50.65], [-1.85, -1.16, 50.65], [-3.85, -2.92, 49.1], [-2.85, 8.12, 48.52], [-7.88, 1.73, 47.97], [-4.36, 7.83, 46.32], [-2.34, 9.58, 46.32], [-4.86, -1.75, 46.32], [-7.88, 1.73, 44.65], [-3.86, -2.92, 44.11], [-2.85, 8.13, 43.55], [-5.39, -3.2, 41.89], [-3.36, -1.45, 41.92], [-4.87, 6.4, 41.89], [-2.88, 8.15, 40.33], [-2.76, -0.02, 39.64], [-3.9, -2.84, 39.29], [-4.35, -0.3, 50.65], [-6.37, -2.05, 50.65], [-6.88, 0.58, 50.65], [-8.89, -1.18, 49.1], [-5.87, -0.6, 48.52], [-2.85, -0.02, 47.97], [-7.38, -0.88, 46.32], [-5.36, 0.86, 46.32], [-1.84, 6.96, 46.32], [-2.85, -0.01, 44.65], [-8.89, -1.18, 44.1], [-5.88, -0.6, 43.56], [-2.37, 5.5, 41.89], [-8.41, 0.27, 41.88], [-7.9, -2.35, 41.87], [-5.94, -0.6, 40.35], [-7.84, 1.66, 39.64], [-8.98, -1.16, 39.27]], "largest_force_eV_per_A": 0.05}, "notes_on_the_results": {"warnings": ["The joined cell has rearranged, moving an atom of Se in InSe by 2.3 Å, and another search could end elsewhere."]}, "run_times": ["structure search with the learned potential PET-MAD and D3 (184 atoms): 371 s on 16 vCPUs (Intel Xeon).", "r²SCAN+rVV10 potentials and edges of a bulk crystal in our DFT code (8 atoms): 7 s on 16 vCPUs (AMD EPYC).", "HSE06 band edges of a bulk crystal in our DFT code (8 atoms): 10 s on 16 vCPUs (AMD EPYC).", "r²SCAN+rVV10 relaxation of a slab in our DFT code, 9 runs (72 to 184 atoms): 52 to 2,862 s each on 16 vCPUs (AMD EPYC, Intel Xeon).", "r²SCAN+rVV10 single point of a slab in our DFT code, 3 runs (184 atoms): 476 to 1,678 s each on 60 vCPUs (AMD EPYC, Intel Xeon).", "r²SCAN+rVV10 single point of a slab in our DFT code, 4 runs (72 to 112 atoms): 44 to 211 s each on 16 vCPUs (AMD EPYC)."]}